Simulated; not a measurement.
{"property": "local vibrational modes of a defect", "host": "α-Al₂O₃", "formula": "Al2O3", "defect": "C on a site of O paired with Si on a site of Al", "symbol": "C_O–Si_Al", "charge": "-3", "space_group_of_the_host": "R-3c", "series": ["Local modes of C on a site of O paired with another defect, in α-Al₂O₃", "Local modes of C_O–Si_Al in α-Al₂O₃, by charge", "Local modes of C_O–Si_Al(-3) across hosts"], "method": "Every value is calculated by DFT, and not measured, in the plane-wave PAW program VASP 6.6.1, and is in the meta-GGA r²SCAN unless it's under another method's name. The cell has 80 sites, on the lattice of r²SCAN in our DFT code, with one mean-value k-point, a cutoff of 500 eV and the PAW files Al, C_GW_new, O_GW_new and Si. Its charge has a uniform background, and its forces no correction for that. Each run began with a rough one in PBEsol, from neutral atoms, whose mismatch in charge can set off a BRMIX warning there. The form and spin that it starts from were the lowest at this charge in HSE06, in a search of many sites, shapes and spins in our DFT code, on an earlier build, in which this charge is stable for some Fermi levels. That leaves out states whose carrier spreads into the host's bands. Such a search misses a lower form in about 4% of cases. r²SCAN relaxed that start, and moved each light atom (Si#2 and C#1) by ±0.02 Å along three axes. The other force constants began as the perfect supercell's in r²SCAN, with guessed springs for new bonds. Those that a local mode needs were then calculated, by further moves along it, until at least 95% of it lay along calculated moves. That analysis is by our own code. To compare methods, the screened hybrid HSE06 and the GGAs PBEsol and RPBE were each set to relax the defect in that cell, and to move it there along the highest of those modes, up to three (only the highest of a degenerate set), allowing for a small change in their shape. All keep that one lattice. Each method's own would change its values. There is no dispersion term, spin–orbit coupling, temperature or zero-point expansion of the lattice.", "lab_check": "For modes of heavier atoms, r²SCAN passed a check against 45 measured lines in semiconductors, with none in an oxide. It found no mode for one. Its harmonic values of the rest were 2.0% off on average and 9% at worst, and its changes between defects in one host were 8% off, with the right sign in 269 of the 270 that were over 3%. HSE06 was about 2% off, and PBEsol and RPBE 3 to 4% too low. Over both H and heavier atoms, 45 isotope shifts were 4.6% off. Most of the measured lines were read in abstracts, reviews and tables, and no mode in a gap of the host's bands was among them.", "known_error": "In 95 defects in oxides, nitrides and other crystals with wide gaps, a cell of about twice this size changed local modes by 0.5% on average and 2.6% at most, but for one that relaxed otherwise. A 2×2×2 k-mesh changed those of about 120 defects by 0.2% on average and 3% at most. Harder PAW files at 950 eV changed 115 defects' modes by 0.5% on average and 7% at most. Moving every atom changed three defects' by at most 0.2%. A mode near a band's edge can count as local in one cell and not in another, and one can be missed if it's weakly localised, above all in a gap, or if it lies mostly on a displaced neighbour. Under 1,000 cm⁻¹ HSE06's values, which come from its forces, are now and then rough. ", "definitions": "A local mode here lies outside the perfect crystal's phonon bands (over 1% above their top, or in a gap and 2.5% clear of them), and has at least 30% of its kinetic energy on the light atoms and their neighbours. The defect's other atoms may have modes of their own, which are given apart, and only where they were calculated and lie over 2% above the bands. The point group is that of the atoms within about 3 Å of the defect, to 0.05 Å. Modes that it makes degenerate are given as one, at their mean, since the cell's shape and its k-points can split them, and can lower the point group too. Wavenumbers are harmonic unless they're called anharmonic, and are for each element's commonest isotope. Whether a mode shows in infrared absorption or Raman scattering isn't calculated. A light atom's force constants and own wavenumbers are with every other atom held, along its three principal axes, and aren't lines of a spectrum. Its quartiles are those of the wavenumbers among which its kinetic energy along that axis is shared once all atoms move. Inside the host's bands these are rough, since they rest mostly on the perfect crystal's force constants, and are no sharp lines. A small v is a vacancy.", "structure_in_r²SCAN": {"shape": "One C lies on a 4-fold site of O, with 1 Si at 1.70 Å and 3 Al at 1.87 to 1.96 Å. One Si lies between the sites, with 1 C at 1.70 Å, 2 O at 1.79 to 1.80 Å and 1 Al at 2.34 Å. A 6-fold site of Al is empty, 1.86 Å from the C and 1.32 Å from the Si. Those two atoms are 1.70 Å apart.", "point_group": "C1", "atoms_Å": {"C#1": "0.000 0.000 0.000", "Si#2": "0.735 -1.448 0.511", "O#3": "-0.152 -2.936 0.052", "O#4": "2.470 -1.606 0.070", "Al#5": "-1.655 -0.113 0.869", "Al#6": "0.793 1.104 -1.314", "Al#7": "0.713 1.258 1.323"}, "largest_force_left_eV/Å": 0.004}, "electrons_in_r²SCAN": {"net_spin_μB": 0, "least_gap_within_one_spin_at_the_k_point_eV": 3.46, "energies_of_other_net_spins_above_it_unrelaxed_eV": {"2 μB": 3.59}}, "top_of_the_host's_phonon_bands_in_r²SCAN": "877 cm⁻¹, from the force constants of a perfect cell of 190 sites. Those lack the long-range field of the longest longitudinal optical waves, which may lie higher, or in a gap. Without that field a gap among the optical bands can also close, and a mode in it then isn't listed.", "local_modes": [{"r²SCAN_wavenumber_cm⁻¹": 1126, "degeneracy": 1, "lies": "28% above the host's phonon bands", "motion": "It's shared by C#1 and Si#2.", "shares_of_its_kinetic_energy": {"C#1": 0.76, "Si#2": 0.18}, "moves_for_a_longest_of_1": {"C#1": "-0.15 0.89 -0.43", "Si#2": "0.12 -0.27 0.13", "Al#6": "-0.03 -0.06 0.06"}, "changes_of_bonds_with_those_moves": {"C#1–Si#2": 1.27, "Si#2–O#3": -0.11, "Si#2–O#4": -0.1, "C#1–Al#5": 0.15, "C#1–Al#6": -0.84, "C#1–Al#7": -0.23}, "direction_of_C#1's_move": "64° from the c axis", "isotopes_in_r²SCAN": [{"change": "³⁰Si in place of ²⁸Si at Si#2", "wavenumber_cm⁻¹": 1120, "shift_cm⁻¹": -6.8}, {"change": "¹³C in place of ¹²C at C#1", "wavenumber_cm⁻¹": 1093, "shift_cm⁻¹": -33.4}], "by_method_cm⁻¹": {"r²SCAN": 1126, "HSE06": 1127, "PBEsol": 1102, "RPBE": 1116, "r²SCAN on a shifted 2×2×2 k-mesh": 1128}, "methods'_range_as_%_of_their_mean": 2.2}, {"r²SCAN_wavenumber_cm⁻¹": 964, "degeneracy": 1, "lies": "10% above the host's phonon bands", "shares_of_its_kinetic_energy": {"C#1": 0.74, "Al#5": 0.08, "Al#6": 0.03, "Si#2": 0.03}, "moves_for_a_longest_of_1": {"C#1": "0.88 -0.04 -0.48", "Si#2": "-0.09 0.09 -0.02", "O#4": "-0.01 0.04 -0.03", "Al#5": "-0.19 0.00 0.11", "Al#6": "-0.07 -0.07 0.09"}, "changes_of_bonds_with_those_moves": {"C#1–Si#2": -0.38, "C#1–Al#5": 1.22, "C#1–Al#6": -0.81}, "direction_of_C#1's_move": "61° from the c axis", "isotopes_in_r²SCAN": [{"change": "³⁰Si in place of ²⁸Si at Si#2", "wavenumber_cm⁻¹": 963, "shift_cm⁻¹": -0.9}, {"change": "¹³C in place of ¹²C at C#1", "wavenumber_cm⁻¹": 937, "shift_cm⁻¹": -27.6}], "by_method_cm⁻¹": {"r²SCAN": 964, "HSE06": 961, "PBEsol": 946, "RPBE": 959, "r²SCAN on a shifted 2×2×2 k-mesh": 966}, "methods'_range_as_%_of_their_mean": 1.9}], "light_atoms_in_r²SCAN": [{"atom": "Si#2", "neighbours_Å": {"C#1": 1.702, "O#3": 1.792, "O#4": 1.797}, "principal_axes": [{"axis": "-0.41 0.82 -0.39", "force_constant_eV/Å²": 44.5, "own_wavenumber_cm⁻¹": 658, "quartiles_cm⁻¹": [350, 510, 720]}, {"axis": "0.85 0.50 0.15", "force_constant_eV/Å²": 23.3, "own_wavenumber_cm⁻¹": 476, "quartiles_cm⁻¹": [310, 420, 590]}, {"axis": "-0.32 0.27 0.91", "force_constant_eV/Å²": 22.7, "own_wavenumber_cm⁻¹": 470, "quartiles_cm⁻¹": [290, 390, 600]}]}, {"atom": "C#1", "neighbours_Å": {"Si#2": 1.702, "Al#5": 1.873, "Al#6": 1.89, "Al#7": 1.96}, "principal_axes": [{"axis": "0.05 -0.89 0.46", "force_constant_eV/Å²": 45.1, "own_wavenumber_cm⁻¹": 1011, "quartiles_cm⁻¹": [1130, 1130, 1130]}, {"axis": "0.89 -0.17 -0.43", "force_constant_eV/Å²": 33.6, "own_wavenumber_cm⁻¹": 873, "quartiles_cm⁻¹": [820, 960, 960]}, {"axis": "0.46 0.43 0.78", "force_constant_eV/Å²": 18.2, "own_wavenumber_cm⁻¹": 643, "quartiles_cm⁻¹": [530, 680, 750]}]}], "bonds_by_method_Å": {"C#1–Si#2": {"r²SCAN": 1.702, "HSE06": 1.705, "PBEsol": 1.71, "RPBE": 1.708, "r²SCAN on a shifted 2×2×2 k-mesh": 1.702}}, "host_crystal": {"primitive_cell_Å": ["-4.7596 0.0000 0.0000", "2.3798 -4.1219 0.0000", "-2.3798 1.3740 4.3321"], "supercell_matrices": {"80 sites": [[-2, -2, 0], [-2, 0, 0], [0, 0, -2]]}}, "run_times": ["r²SCAN relaxation, force constants and local modes, in VASP, in the small cell (80 atoms): 1,333 s on 16 vCPUs (Intel Xeon).", "HSE06 relaxation and displacements, in VASP, in the small cell (80 atoms): 931 s on 16 vCPUs (Intel Xeon).", "PBEsol relaxation and displacements, in VASP, in the small cell (80 atoms): 189 s on 16 vCPUs (AMD EPYC).", "RPBE relaxation and displacements, in VASP, in the small cell (80 atoms): 189 s on 16 vCPUs (AMD EPYC).", "r²SCAN relaxation and displacements, in VASP, in the small cell, on a 2×2×2 k-mesh (80 atoms): 1,881 s on 16 vCPUs (AMD EPYC).", "r²SCAN single point at another spin, in VASP, in the small cell (80 atoms): 151 s on 16 vCPUs (AMD EPYC)."]}